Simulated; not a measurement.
{"material": "amorphous Si₁₄Ge₅Te₅₉.₁Se₂₁.₉", "family": "chalcogenide glasses", "design": {"Ge": 5, "As": 0, "Sb": 0, "Si": 14, "Ga": 0, "chalcogens": {"Te": 73, "Se": 27}}, "nominal_atomic_percent": {"Si": 14, "Ge": 5, "Te": 59.13, "Se": 21.87}, "method": "One small cell of this glass, which a learned potential quenched from the melt. r²SCAN-D3 in the DFT code relaxed the atoms without spin, in a cell whose volume the potential had set, and HSE06 was run on the result. A gap lies between a cell's highest filled and lowest empty levels at Γ. The gap without tail states leaves about four orbitals per hundred atoms out of each band. The formation energy is from the elements' crystals, with no correction. The quench is many orders of magnitude faster than any real melt's, and the glass has no hydrogen or pores, so a deposited film may be denser or lighter. This composition may crystallise or unmix when it is really melted. In tests r²SCAN-D3 lowered the potential's resting cells by 20 to 75 meV/atom, so the potential's structures are approximate.", "check_against_measurements": "None of these values has been checked against measurements.", "atoms_in_the_cell": {"Ge": 4, "Se": 17, "Si": 11, "Te": 47}, "shows_crystalline_order": false, "formation_energy_ev_per_atom": -0.049, "r2scan_gap_ev": 0.52, "r2scan_gap_without_tail_states_ev": 1.091, "hse06_gap_ev": 0.793, "hse06_gap_without_tail_states_ev": 1.478, "relaxation": {"converged": true, "steps": 14, "energy_change_ev": -2.213, "largest_force_left_ev_per_angstrom": 0.046}, "structure_from_the_learned_potential": {"cubic_cell_side_angstrom": 14.143, "positions_angstrom": {"Ge": [[11.938, 9.135, 1.189], [0.54, 3.466, 13.944], [2.122, 11.591, 6.779], [0.468, 11.696, 0.422]], "Se": [[3.802, 12.703, 5.482], [4.462, 12.512, 1.053], [4.207, 2.062, 6.071], [6.831, 10.111, 9.771], [2.127, 2.189, 1.031], [1.64, 5.332, 12.911], [1.621, 12.796, 12.768], [9.785, 5.827, 7.901], [5.909, 1.365, 9.381], [13.298, 7.231, 7.353], [11.008, 10.611, 2.802], [6.49, 4.516, 7.188], [5.172, 13.042, 11.59], [3.999, 9.866, 12.416], [7.395, 10.58, 13.478], [4.278, 4.407, 10.41], [12.321, 5.92, 10.815]], "Si": [[11.255, 4.646, 9.239], [3.734, 12.047, 13.077], [7.179, 13.802, 8.499], [6.75, 12.332, 0.717], [4.619, 4.296, 5.873], [12.908, 7.742, 9.542], [11.137, 12.671, 1.817], [11.097, 7.349, 6.794], [6.129, 2.265, 7.287], [5.929, 10.893, 11.73], [3.714, 4.426, 12.63]], "Te": [[0.354, 8.367, 12.874], [0.947, 1.584, 5.376], [7.316, 7.157, 11.011], [13.359, 2.016, 12.218], [9.013, 13.032, 10.058], [7.976, 0.306, 0.034], [10.102, 9.598, 7.356], [10.881, 2.844, 0.61], [2.038, 13.058, 8.92], [7.98, 0.812, 6.396], [3.01, 7.768, 5.121], [9.652, 3.126, 10.498], [4.711, 6.908, 10.112], [5.264, 5.811, 14.058], [9.154, 3.871, 2.625], [13.981, 11.214, 5.593], [1.825, 10.143, 2.036], [11.117, 7.074, 4.314], [12.948, 4.483, 1.449], [9.785, 14.011, 3.453], [3.147, 9.271, 7.437], [13.496, 13.59, 1.825], [12.977, 3.273, 7.931], [5.514, 9.825, 3.572], [5.053, 4.994, 3.479], [12.478, 12.902, 7.207], [10.795, 0.868, 9.311], [7.009, 8.874, 5.657], [7.506, 4.932, 12.672], [2.284, 13.916, 3.78], [6.604, 2.837, 2.562], [13.65, 12.379, 9.652], [5.847, 11.729, 7.885], [2.516, 5.47, 6.606], [12.619, 10.553, 13.143], [0.768, 2.518, 10.053], [8.02, 7.999, 1.673], [12.363, 1.28, 4.407], [11.115, 9.502, 9.927], [3.85, 2.007, 13.313], [10.293, 7.286, 0.341], [14.137, 8.062, 2.208], [11.147, 3.435, 5.618], [10.304, 12.934, 13.589], [7.419, 11.977, 3.129], [1.022, 8.592, 10.23], [8.299, 6.702, 4.268]]}}, "structure_relaxed_by_dft": {"cubic_cell_side_angstrom": 14.143, "positions_angstrom": {"Ge": [[11.835, 9.17, 1.065], [0.52, 3.501, 14.078], [1.91, 11.632, 6.536], [0.328, 11.86, 0.473]], "Se": [[3.657, 12.853, 5.429], [4.468, 12.409, 1.156], [4.138, 2.194, 6.521], [6.823, 10.069, 9.92], [2.371, 2.423, 1.05], [1.617, 5.437, 13.129], [1.676, 12.942, 12.95], [10.07, 5.603, 7.691], [6.152, 1.441, 9.649], [13.327, 7.366, 7.23], [11.084, 10.753, 2.647], [6.565, 4.56, 7.308], [5.106, 12.864, 11.672], [3.888, 9.731, 12.621], [7.419, 10.476, 13.6], [4.137, 4.679, 10.291], [12.535, 5.741, 10.764]], "Si": [[11.508, 4.504, 9.147], [3.68, 11.939, 13.197], [7.355, 13.841, 8.681], [6.749, 12.202, 0.9], [4.629, 4.37, 6.057], [12.987, 7.605, 9.482], [11.07, 12.874, 1.768], [11.107, 7.404, 6.708], [6.187, 2.311, 7.53], [5.831, 10.719, 11.905], [3.691, 4.619, 12.544]], "Te": [[0.291, 8.231, 12.789], [1.05, 2.12, 4.556], [7.648, 6.858, 10.732], [13.471, 1.96, 12.334], [9.209, 12.977, 10.134], [7.739, 0.208, 0.014], [10.09, 9.578, 7.456], [10.8, 3.335, 0.604], [1.724, 12.697, 8.916], [7.882, 0.787, 6.487], [2.771, 7.68, 5.04], [9.68, 3.087, 10.144], [4.935, 7.075, 10.082], [5.208, 5.996, 14.001], [9.368, 3.43, 3.169], [13.807, 11.449, 5.255], [1.556, 10.233, 2.106], [10.978, 7.312, 4.201], [13.016, 4.55, 1.678], [9.675, 13.865, 3.528], [3.122, 9.403, 7.181], [13.378, 13.923, 1.581], [13.272, 2.997, 8.094], [5.474, 9.536, 3.367], [5.1, 5.003, 3.628], [12.522, 13.239, 6.917], [11.164, 0.76, 9.575], [6.865, 8.619, 5.528], [7.446, 5.03, 12.796], [2.482, 0.021, 3.592], [6.597, 2.754, 3.037], [13.269, 11.927, 9.317], [5.93, 11.783, 8.177], [2.407, 5.44, 6.588], [12.766, 10.512, 13.058], [0.962, 2.682, 10.249], [7.93, 8.078, 1.667], [12.51, 1.117, 4.39], [10.83, 8.877, 10.004], [3.658, 2.129, 13.013], [10.194, 7.323, 0.23], [14.029, 7.981, 1.965], [11.383, 3.344, 5.535], [10.188, 13.295, 13.578], [7.424, 11.799, 3.284], [1.058, 8.565, 10.156], [8.235, 6.522, 4.113]]}}, "run_times": ["a learned potential's quench at 0.5 K/ps in LAMMPS, 4 melts to a run, 4 runs (399 to 401 atoms): 4,112 to 4,674 s each on 4 vCPUs (AMD EPYC).", "a learned potential's quench of 6 small cells in LAMMPS (79 atoms): 155 s on 4 vCPUs (AMD EPYC).", "r²SCAN-D3 relaxation, 6 runs (78 to 81 atoms): 165 to 406 s each on 16 vCPUs (AMD EPYC, Intel Xeon).", "r²SCAN-D3 single point, 6 runs (78 to 81 atoms): 8 to 37 s each on 16 vCPUs (AMD EPYC, Intel Xeon).", "HSE06 single point, 6 runs (78 to 81 atoms): 26 to 61 s each on 16 vCPUs (AMD EPYC, Intel Xeon)."]}